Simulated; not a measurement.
{"property": "nucleation of a metal on a surface: a small cluster, flat against heaped", "metal": "Rh", "atoms": 4, "substrate": "TiN(111), with a full layer of NH in the places of the next N", "series": ["Rh clusters on TiN(111), with a full layer of NH in the places of the next N, by the number of atoms", "Clusters of 4 atoms on TiN(111), with a full layer of NH in the places of the next N, by the metal", "Clusters of 4 Rh atoms, by the substrate"], "slab": "The slab was cut from the bulk crystal, with 7 atomic layers, of which 4 are Ti. The lowest 3 are held at the bulk's places. A held layer of O covers its back. Its cell has 120 atoms. The full, ordered layer is an idealised ending.", "method": "Plane-wave PAW DFT, with a dipole correction, a 3×3 k-mesh and 0.15 eV of Gaussian smearing, from which the energies are extrapolated to none. r²SCAN+rVV10 (cutoff 570 eV) chose the structures. RPBE (510 eV) and PBEsol (510 eV) relaxed those again wherever they give a value, with no wider search. All are on r²SCAN+rVV10's lattice. In the DFT code each final energy had a search for lower electronic states with collinear spins, which doesn't try every magnetic order. There is no spin–orbit, zero-point or thermal term, and no vibrations were calculated. The free atom is in each method's lowest state, which needn't be the real atom's.", "search": "The learned potentials PET-MAD-S v1.6.0 and PET-OMat-S v1.0.0 (with D3) and a third one relaxed 522 random, grown and altered starts, some of them as deep as the lone adatom, and any that split or came within 4.3 Å of its periodic image was dropped. r²SCAN+rVV10 at 450 eV on a 2×2 k-mesh shifted off Γ began to relax 26 of their low structures, and went on with 11, of which 5 had the full settings. A potential also chose some of the relaxations' steps, but every structure here ends on DFT's own forces (at most 0.06 eV/Å, or 0.08 in the other relaxed methods).", "definitions": "A cluster is heaped if an atom sits on top of others, or stands over 1.2 Å above one and clearly further from the slab, so an upright one counts. Any other is called flat, and can be tilted, puckered or even three-dimensional. Either may be a saddle. One under which a bond of the slab has parted counts apart, as reacted. Reactions, alloying and defects weren't searched for. But for their difference, the energies are of the lower of flat and heaped, and a positive binding is a gain.", "known_errors": "This method missed our own marks against measurements. In r²SCAN+rVV10, dimers' binding on metals had a median error of 47% (0.09 eV; always guessing the measured median gives 34%), too strong in 6 of 14, with the right sign in 10 of 11 changes over 0.1 eV. Lone atoms' binding, nearly all on metals, had a median error of 26% (0.53 eV; always guessing the measured median gives 15%), too strong in 21 of 26, with the right sign in 48 of 62 changes over 0.1 eV. Whether the flat cluster of six is the lower gave the observed wetting in 50 of 59 pairs, and wrongly said 'wets' in 9 and 'does not wet' in 0, while guessing that metals alone are wetted gets 50. No nitride, silica or passivated face was among these. A search of twice the effort from another seed, on 25 random pairs of this sort, ended over 0.1 eV lower for 8 of 129 structures and as much higher for 1 (by at most 1.2 eV, or 11% of that one's binding against free atoms). It found 6 forms that the first hadn't, and missed 3. With a denser mesh (and a metal one layer thicker) or a wider sheet, the binding per atom of 12 clusters of four against free atoms moved by at most 0.09 eV (2%). Heaped less flat moved by at most 0.11 eV (10% of its mean size), but for one case whose new search missed the lowest heap, by 2.0 eV.", "doubts": ["Some of these results are doubtful; see the notes after them."], "note": "Its flat form's atoms differ in height by 0.8 Å, so that form isn't a level layer.", "energies_eV": {"heaped less flat, for the whole cluster (positive if flat is lower)": {"r²SCAN+rVV10": -1.69, "RPBE": -2.64, "PBEsol": -0.79}, "binding per atom, against lone adatoms": {"r²SCAN+rVV10": 0.8, "RPBE": 1.03, "PBEsol": 0.29}, "binding of the last atom, against a lone adatom": {"r²SCAN+rVV10": 1.77, "RPBE": 2.36}, "energy per atom over the bulk metal": {"r²SCAN+rVV10": 2.71, "RPBE": 2.29, "PBEsol": 2.75}, "binding per atom, against free atoms": {"r²SCAN+rVV10": 3.07, "RPBE": 2.7, "PBEsol": 3.93}, "binding against two clusters, of 2 and 2 atoms": {"r²SCAN+rVV10": 2.66, "RPBE": 3.34, "PBEsol": 1.56}}, "agreement_on_the_sign": {"heaped less flat, for the whole cluster (positive if flat is lower)": "all 3 methods agree", "binding per atom, against lone adatoms": "all 3 methods agree"}, "reacted_over_the_lowest_intact_in_r²SCAN+rVV10_eV": -2.73, "structures_in_r²SCAN+rVV10": {"surface_cell_ang": [[10.35, 0.0], [-5.17, 8.96]], "flat": {"shape": "planar", "raised_atoms": 0, "distances_between_neighbours_ang": [2.38, 2.38, 2.54], "each_atom's_nearest_in_the_slab_ang": ["N 2.05, N 2.13, H 2.19, H 2.26", "N 1.98, H 2.22", "N 1.97, H 2.15", "N 2.02, N 2.04, N 2.12"], "heights_over_the_clean_slab's_highest_atom_but_H_ang": [1.41, 1.76, 1.75, 0.95], "largest_move_of_a_slab_atom_but_H_ang": 0.26, "bader_charge_e": 0.52, "atoms'_Hirshfeld_moments_muB": [0.0, 0.0, 0.0, 0.0], "moment_of_the_cell_muB": 0.0, "work_function_eV": 3.69, "binding_within_the_cluster_lifted_off_and_frozen_eV": 6.48, "binding_of_that_frozen_cluster_to_the_slab_eV": 4.12, "distance_to_its_periodic_image_ang": 5.2, "atoms_from_its_middle_ang": ["Rh -0.19 -3.37 -0.06", "Rh 0.37 -1.08 0.30", "Rh -0.55 1.11 0.28", "Rh 0.37 3.34 -0.52"], "nearest_slab_atoms_ang": ["N -1.43 0.44 -1.35", "N 1.42 -0.98 -1.38", "N 1.50 1.90 -1.37", "N -1.49 3.52 -1.35", "N -1.45 -2.46 -1.41", "N 1.29 5.04 -1.39", "N 1.33 -4.02 -1.41", "H -2.19 0.14 -0.71", "H -1.94 -2.15 -0.55", "H 2.29 -1.00 -0.83", "H 1.88 -4.11 -0.55", "H -2.03 3.38 -0.49", "H 1.80 1.38 -0.54", "H 1.59 5.47 -0.51", "Ti -0.47 1.93 -2.41", "H -1.32 -5.60 -0.41", "Ti -0.46 -3.99 -2.50", "Ti 2.16 3.48 -2.48", "Ti -0.48 4.96 -2.46", "N -1.29 -5.50 -1.42", "Ti -0.41 -1.01 -2.42", "N 0.40 3.45 -3.71"]}, "heaped": {"shape": "three-dimensional", "raised_atoms": 3, "distances_between_neighbours_ang": [2.41, 2.41, 2.41, 2.49, 2.49, 2.49], "each_atom's_nearest_in_the_slab_ang": ["N 2.12, N 2.12, N 2.12, H 2.36, H 2.37, H 2.37", "H 2.96, H 3.11, H 3.11", "H 2.96, H 3.11, H 3.11", "H 2.96, H 3.11, H 3.11"], "heights_over_the_clean_slab's_highest_atom_but_H_ang": [1.18, 3.25, 3.25, 3.25], "largest_move_of_a_slab_atom_but_H_ang": 0.08, "bader_charge_e": 0.04, "atoms'_Hirshfeld_moments_muB": [0.0, 0.0, 0.0, 0.0], "moment_of_the_cell_muB": 0.1, "work_function_eV": 3.71, "binding_within_the_cluster_lifted_off_and_frozen_eV": 9.16, "binding_of_that_frozen_cluster_to_the_slab_eV": 3.14, "distance_to_its_periodic_image_ang": 8.3, "atoms_from_its_middle_ang": ["Rh 0.00 0.00 -1.55", "Rh -0.70 1.21 0.52", "Rh -0.70 -1.21 0.52", "Rh 1.39 0.00 0.52"], "nearest_slab_atoms_ang": ["N 0.89 -1.55 -2.68", "N 0.89 1.55 -2.68", "N -1.79 0.00 -2.68", "H 1.17 2.03 -1.82", "H 1.17 -2.03 -1.82", "H -2.35 0.00 -1.82", "Ti -0.87 -1.50 -3.74", "Ti 1.73 0.00 -3.74", "Ti -0.87 1.50 -3.74", "H 3.37 0.00 -1.69", "H -1.69 2.92 -1.69", "H -1.69 -2.92 -1.69"]}, "reacted": {"shape": "planar", "distances_between_neighbours_ang": [2.57, 2.61, 2.72, 2.74], "each_atom's_nearest_in_the_slab_ang": ["N 2.03, N 2.04, N 2.06", "N 2.00, N 2.03, N 2.08", "N 2.01, N 2.02, N 2.08", "N 1.93, N 2.08, N 2.10"], "heights_over_the_clean_slab's_highest_atom_but_H_ang": [0.83, 0.73, 0.73, 0.73], "slab_bonds_parted": {"N–Ti": 4}, "largest_move_of_a_slab_atom_but_H_ang": 0.97, "bader_charge_e": 0.72, "atoms'_Hirshfeld_moments_muB": [0.0, 0.0, 0.0, 0.0], "moment_of_the_cell_muB": 0.0, "work_function_eV": 2.97, "distance_to_its_periodic_image_ang": 5.6, "atoms_from_its_middle_ang": ["Rh -0.62 0.29 0.07", "Rh 1.79 -0.97 -0.02", "Rh 1.78 1.60 -0.03", "Rh -2.94 -0.92 -0.03"], "nearest_slab_atoms_ang": ["N -2.54 0.97 -0.07", "N -0.09 -1.65 -0.18", "N -0.12 2.27 -0.15", "N 3.34 0.33 -0.18", "N 2.80 -2.67 -0.65", "N 2.80 3.30 -0.65", "N -4.90 -1.24 -0.65", "N -2.45 -2.85 -0.66", "Ti -1.43 -1.29 -1.88", "Ti -4.06 0.41 -1.76", "H 3.12 3.68 0.24", "Ti 1.06 0.30 -2.04", "H -2.24 -3.31 0.22", "H -5.41 -1.39 0.22", "H 3.06 -3.15 0.21", "Ti 0.99 3.31 -1.76", "Ti 1.02 -2.69 -1.78", "Ti 3.66 1.76 -1.78", "Ti -1.54 1.90 -1.72", "Ti 3.69 -1.12 -1.80", "H -2.83 1.61 0.67", "H -0.41 -2.31 0.52", "H -0.46 2.91 0.56", "H 4.08 0.37 0.52", "Ti -4.07 -2.68 -1.82", "N -3.21 -1.19 -3.05", "N 1.92 1.81 -3.08", "N 1.96 -1.18 -3.08", "N -0.66 0.31 -3.06"]}}, "lone_adatom": {"binding_against_the_free_atom_eV": {"r²SCAN+rVV10": 2.28, "RPBE": 1.67, "PBEsol": 3.64}, "in_r²SCAN+rVV10": {"each_atom's_nearest_in_the_slab_ang": ["N 2.02, N 2.02, N 2.02"], "heights_over_the_clean_slab's_highest_atom_but_H_ang": [0.83], "largest_move_of_a_slab_atom_but_H_ang": 0.22, "bader_charge_e": 0.16, "atoms'_Hirshfeld_moments_muB": [0.2], "moment_of_the_cell_muB": 0.2, "work_function_eV": 2.7}}, "free_atom's_unpaired_electrons": {"r²SCAN+rVV10": 3.0, "RPBE": 3.0, "PBEsol": 3.0}, "bulk_metal_cohesive_energy_eV": {"r²SCAN+rVV10": 5.79, "RPBE": 4.99, "PBEsol": 6.67}, "clean_slab_in_r²SCAN+rVV10": {"work_function_eV": 2.51}, "other_runs": "Those of the lone adatom, the clean slab and the other references are in this pair's record of two atoms, and each smaller cluster's in its own.", "notes_on_the_results": {"doubts": ["With 3 and 4 atoms a structure that is over 1 eV lower counts as reacted only because it stretches a bond by under 0.3 Å past our limit. So energies that use that size rest on that limit, and can jump between sizes or metals.", "With 1, 2, 3 and 4 Rh a reacted structure lies lower in r²SCAN+rVV10, so the intact ones that the energies use are only metastable."]}, "run_times": ["relaxations with a learned potential, and not DFT, 5 runs (124 atoms): 1 to 26 s each on one shared H100.", "search for a cluster's structures on the learned potential PET-MAD-S v1.6.0 (124 atoms): 737 s on 8 vCPUs (AMD EPYC).", "search for a cluster's structures on the learned potential PET-OMat-S v1.0.0 (124 atoms): 924 s on 8 vCPUs (AMD EPYC).", "r²SCAN+rVV10 points of a first look at a cluster, in the DFT code, 8 runs (124 atoms): 108 to 571 s each on 16 vCPUs (AMD EPYC, Intel Xeon).", "r²SCAN+rVV10 points of a first look at a cluster (first steps chosen on PET-MAD-S v1.6.0, corrected to them), in the DFT code, 8 runs (124 atoms): 164 to 502 s each on 16 vCPUs (AMD EPYC, Intel Xeon).", "r²SCAN+rVV10 points of a first look at a cluster (first steps chosen on PET-OMat-S v1.0.0, corrected to them), in the DFT code, 10 runs (124 atoms): 142 to 476 s each on 16 vCPUs (AMD EPYC, Intel Xeon).", "r²SCAN+rVV10 points that relax a cluster (first steps chosen on PET-MAD-S v1.6.0, corrected to them), in the DFT code, 2 runs (124 atoms): 189 to 674 s each on 16 vCPUs (AMD EPYC).", "r²SCAN+rVV10 points that relax a cluster (first steps chosen on PET-OMat-S v1.0.0, corrected to them), in the DFT code, 2 runs (124 atoms): 215 to 432 s each on 16 vCPUs (Intel Xeon).", "r²SCAN+rVV10 points that relax a cluster, with the search for lower states, in the DFT code, 2 runs (124 atoms): 809 to 4,014 s each on 32 vCPUs (AMD EPYC, Intel Xeon).", "r²SCAN+rVV10 points that relax a cluster, with the search for lower states (first steps chosen on PET-MAD-S v1.6.0, corrected to them), in the DFT code, 2 runs (124 atoms): 439 to 1,335 s each on 32 vCPUs (AMD EPYC).", "r²SCAN+rVV10 points that relax a cluster, with the search for lower states (first steps chosen on PET-OMat-S v1.0.0, corrected to them), in the DFT code (124 atoms): 779 s on 32 vCPUs (Intel Xeon).", "search for a cluster's structures at the lone adatom's depth, on the learned potential PET-MAD-S v1.6.0 (124 atoms): 290 s on 16 vCPUs (AMD EPYC).", "search for a cluster's structures at the lone adatom's depth, on the learned potential PET-OMat-S v1.0.0 (124 atoms): 121 s on 16 vCPUs (Intel Xeon).", "RPBE points that relax a cluster, with the search for lower states, in the DFT code, 2 runs (124 atoms): 311 to 433 s each on 32 vCPUs (AMD EPYC).", "PBEsol points that relax a cluster, with the search for lower states, in the DFT code, 2 runs (124 atoms): 230 to 251 s each on 32 vCPUs (AMD EPYC).", "r²SCAN+rVV10 single points of a cluster lifted off its slab, with the search for lower states, in the DFT code, 2 runs (4 atoms): 558 to 1,327 s each on 8 vCPUs (AMD EPYC, Intel Xeon)."]}